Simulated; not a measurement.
{"material": "P-4m2 CdZnTe₂(100) [zincblende (110)] on Fm-3m RbBr(100)", "family": "junctions of semiconductors and insulators", "design": {"substrate": "RbBr", "film": "CdZnTe2", "fit": 1}, "method": "One abrupt interface between two stoichiometric slabs in vacuum, at 0 K, with the film strained to the substrate. Indices are on the axes of each space group's standard setting. Each crystal was relaxed beforehand in r²SCAN+rVV10 in VASP. The learned potential PET-MAD ranked its faces and endings, and with D3 chose the arrangement, and but for magnetic metals and some other magnets set the film's thinning and inner displacements and each slab's far face, which DFT holds as they are. r²SCAN+rVV10 in our DFT code (PAW, 480 eV, dipole correction) relaxed up to 6 Å on each side of the interface, and the same atoms of each slab alone, for up to three pairs of endings. The values are those of the pair with the highest work of separation less the cost of its two cuts, which is the potential's less what the bare slabs gain in DFT. Band edges are those of the unstrained bulk crystals in HSE06, plus any spin–orbit shift from r²SCAN in VASP, lined up by the atoms' potentials in each slab's middle, and followed to the interface along any field there.", "check_against_measurements": {"summary": "The valence offsets were compared with published measurements on 103 pairs, whatever face was measured, and the conduction offsets on 40, many of them derived from measured gaps. They were 0.91 and 0.93 eV off (root mean square). Half of the valence offsets were within 0.38 eV, but 19 missed by over 1 eV, and the worst by 3.9 eV. Sorted afterwards, those with a face that is said to be made neutral by a partly filled plane, or with a warning of a field, did no better than predicting no change, and those with a gap of over 6 eV were about 1.2 eV off. The work and the dipole are unchecked. About a fifth of the library was added after this comparison: most of its magnets, ordered alloys and semimetals, every crystal of over 24 atoms, and those with Pr, Nd or a noble gas.", "properties": {"valence offset": {"bar": "missed, with a mean error in a change of 0.92 eV, against a bar of 0.35 and 1.76 for predicting no change", "least_change_taken_as_resolved": "0.95 eV"}, "conduction offset": {"bar": "missed, with a mean error in a change of 0.70 eV, against a bar of 0.35 and 1.42 for predicting no change", "least_change_taken_as_resolved": "0.95 eV"}}}, "known_limit": "Our DFT code often warns that a k-mesh, which is shifted off Γ, lacks the crystal's symmetry. For 107 bulk crystals with that warning, the HSE06 gaps were within 0.1 eV of VASP's. Its effect on the slabs is untested.", "warnings": ["Under this face, CdZnTe₂'s ordered cell has planes with unlike shares of Cd and Zn, where a random alloy's are alike. So its bare levels and the values belong to this ordering and ending, and needn't be the alloy's.", "CdZnTe₂ is a small ordered cell, which stands for a crystal whose mixed atoms are usually disordered. Its gap and band edges may differ from a random one's by a few tenths of an eV.", "Nothing tests how far the two crystals would react in time, or whether this interface could be grown. Other faces, endings or oxygen contents can give very different values."], "substrate": {"formula": "RbBr", "space_group": "Fm-3m", "lattice_lengths_A": [6.857, 6.857, 6.857], "face": "(100)", "cells_in_the_ending": 1, "outer_planes_before_relaxing": "RbBr, RbBr at 3.4 Å", "on_the_relaxed_bare_face": "each element's outermost atom lies at a depth of 0.0 Å for Br and 0.0 Å for Rb", "hse06_gap_eV": 5.36, "r2scan_rvv10_gap_without_spin_orbit_coupling_eV": 4.85, "spin_orbit_coupling_included": true, "bare_ionisation_energy_eV": 6.38, "bare_electron_affinity_eV": 1.02}, "film": {"formula": "CdZnTe2", "space_group": "P-4m2", "lattice_lengths_A": [4.431, 4.431, 6.381], "face": "(100)", "cells_in_the_ending": 1, "outer_planes_before_relaxing": "CdTe, ZnTe at 2.2 Å", "on_the_relaxed_bare_face": "each element's outermost atom lies at a depth of 0.0 Å for Te, 0.8 Å for Cd and 2.3 Å for Zn", "note": "The lattice lengths are the unstrained crystal's, and the bare levels the strained film's.", "hse06_gap_eV": 1.53, "r2scan_rvv10_gap_without_spin_orbit_coupling_eV": 1.36, "spin_orbit_coupling_included": true, "bare_ionisation_energy_eV": 5.33, "bare_electron_affinity_eV": 3.8}, "fit": "5 cells of CdZnTe₂(100) on 6 of RbBr(100), with [02-1] along [01-3], in 141.0 Å² and 172 atoms; the film is strained by +1.9% and −2.1% in the plane and −0.3% along its normal", "values": {"valence_offset_eV": 1.93, "conduction_offset_eV": -1.9, "work_of_separation_J_per_m2": 0.18, "shortest_distance_across_A": 2.77, "interface_dipole_eV": 0.87, "alignment": "straddling (type I), with the lower conduction edge in CdZnTe₂ and the higher valence edge in CdZnTe₂"}, "standard_errors": {"work_of_separation_J_per_m2": 0.01, "valence_offset_eV": 0.02, "conduction_offset_eV": 0.02, "interface_dipole_eV": 0.06, "shortest_distance_across_A": 0.12}, "definitions": {"valence_offset_eV": "The film's valence edge less the substrate's.", "conduction_offset_eV": "The film's conduction edge less the substrate's.", "work_of_separation_J_per_m2": "The energy to part the interface into two relaxed slabs, with the film still strained.", "shortest_distance_across_A": "The shortest distance between an atom of the substrate and one of the film.", "interface_dipole_eV": "How far joining raises the film's levels against the substrate's, from where a common vacuum level puts them.", "standard_errors": "Rough allowances for tied endings, a field in a slab, charge in r²SCAN's bands or a semimetal's gap on the k-mesh. They aren't statistical, and leave out the method's own error."}, "search": ["the learned potential PET-MAD, with D3's dispersion, relaxed 32 placings of 2 pairs of endings, and has a work of separation of 0.19 J/m² for this one", "RbBr ends, before relaxing and in one cell of its face, in RbBr, RbBr at 3.4 Å", "CdZnTe₂ ends, before relaxing and in one cell of its face, in CdTe, ZnTe at 2.2 Å", "CdZnTe₂'s indices are on its ordered cell's axes, and its (100) is the (110) face of its parent zincblende"], "other_endings": ["in the same DFT with CdZnTe₂ ending in ZnTe, CdTe at 2.2 Å, which ranks 0.03 J/m² behind: valence offset +1.97 eV, conduction offset −1.86 eV, dipole +1.00 eV and work of separation 0.16 J/m², with a bare ionisation energy of 5.41 eV for CdZnTe₂ and Zn–Br nearest across (its joined cell's furthest atom, of Br, moved 1.44 Å; less sure, for a rearranged joined cell)", "another pair of endings ties with the first, in this ranking or in the potential's alone, so its values could have come first"], "bonding": "shortest distance across 2.77 Å (Cd–Br, the film's atom first); contacts within 1.17 times their covalent radii and 0.7 Å of both atoms' shortest: Cd–Br 0.7 per nm² at 2.77 Å, Te–Rb 3.5 per nm² at 3.59–4.06 Å, Cd–Rb 0.7 per nm² at 4.20 Å", "structure": {"cell_A": [[4.848, 9.697, 0.0], [-9.697, 9.697, 0.0], [0.0, 0.0, 53.76]], "symbols": "Rb Br Rb Br Rb Br Rb Br Rb Br Rb Br Rb Br Rb Br Rb Br Rb Br Rb Br Rb Br Rb Br Rb Br Rb Br Rb Br Rb Br Rb Br Rb Br Rb Br Rb Br Rb Br Rb Br Rb Br Rb Br Rb Br Rb Br Rb Br Rb Br Rb Br Rb Br Rb Br Rb Br Rb Br Rb Br Rb Br Zn Te Cd Te Zn Te Cd Te Zn Te Cd Te Zn Te Cd Te Zn Te Cd Te Zn Te Cd Te Zn Te Cd Te Zn Te Cd Te Zn Te Cd Te Zn Te Cd Te Zn Te Cd Te Zn Te Cd Te Zn Te Cd Te Zn Te Cd Te Zn Te Cd Te Zn Te Cd Te Zn Te Cd Te Zn Te Cd Te Zn Te Cd Te Zn Te Cd Te Zn Te Cd Te Zn Te Cd Te Zn Te Cd Te Zn Te Cd Te Zn Te Cd Te", "substrate_atoms": 72, "positions_from_the_learned_potential_A": [[-2.42, 7.27, 6.52], [-0.0, 14.54, 6.52], [-4.84, 4.86, 9.94], [-2.43, 7.27, 9.94], [-2.42, 7.27, 13.38], [-4.85, 4.85, 13.38], [-4.85, 4.85, 16.8], [-2.42, 7.27, 16.8], [-2.42, 7.26, 20.25], [-4.8, 4.85, 20.24], [0.01, 14.43, 23.66], [-2.52, 7.21, 24.57], [-2.42, 12.12, 6.52], [-4.85, 9.7, 6.52], [-4.84, 9.71, 9.94], [-2.43, 12.12, 9.94], [-2.42, 12.12, 13.38], [-4.85, 9.7, 13.38], [-4.85, 9.7, 16.8], [-2.42, 12.12, 16.8], [-2.48, 12.18, 20.17], [-4.82, 9.66, 20.28], [-4.84, 9.73, 23.79], [-2.57, 12.3, 23.43], [-7.27, 7.27, 6.52], [-4.85, 14.54, 6.52], [-4.84, 14.55, 9.94], [-2.43, 16.97, 9.94], [-2.42, 16.97, 13.38], [-4.85, 14.54, 13.38], [-4.85, 14.54, 16.8], [-2.42, 16.97, 16.8], [-2.42, 16.93, 20.24], [-4.93, 14.6, 20.26], [-4.99, 14.73, 23.81], [-2.34, 16.88, 23.57], [-7.27, 12.12, 6.52], [4.85, 9.7, 6.52], [-9.69, 9.71, 9.94], [-7.28, 12.12, 9.94], [-7.27, 12.12, 13.38], [0.0, 0.0, 13.38], [0.0, 0.0, 16.8], [-7.27, 12.12, 16.8], [-7.26, 12.11, 20.33], [-9.67, 9.67, 20.23], [-4.8, 19.28, 23.71], [-7.25, 12.12, 23.76], [2.42, 7.27, 6.52], [-0.0, 4.85, 6.52], [0.01, 4.86, 9.94], [2.42, 7.27, 9.94], [2.42, 7.27, 13.38], [0.0, 4.85, 13.38], [0.0, 4.85, 16.8], [2.42, 7.27, 16.8], [2.37, 7.33, 20.26], [-0.03, 4.84, 20.22], [-0.0, 4.75, 23.63], [2.16, 7.43, 23.61], [-2.42, 2.42, 6.52], [-0.0, 9.7, 6.52], [0.01, 9.71, 9.94], [2.42, 12.12, 9.94], [-2.42, 2.42, 13.38], [0.0, 9.7, 13.38], [0.0, 9.7, 16.8], [2.42, 12.12, 16.8], [2.42, 12.04, 20.18], [-0.11, 9.71, 20.33], [-0.14, 9.93, 23.95], [2.52, 12.01, 23.45], [-5.66, 7.81, 46.42], [-3.2, 7.75, 47.24], [-2.49, 6.33, 44.91], [-6.54, 9.57, 44.73], [-5.85, 8.19, 42.59], [-3.23, 7.8, 42.59], [-2.46, 6.25, 40.38], [-6.51, 9.5, 40.38], [-5.85, 8.19, 38.17], [-3.23, 7.8, 38.17], [-2.46, 6.25, 35.97], [-6.51, 9.5, 35.97], [-5.85, 8.19, 33.76], [-3.23, 7.8, 33.76], [-2.46, 6.25, 31.54], [-6.48, 9.49, 31.53], [-5.78, 8.16, 29.32], [-3.19, 7.75, 29.27], [-2.34, 6.13, 27.15], [-6.43, 9.33, 27.07], [1.13, 3.93, 46.42], [-6.11, 13.57, 47.24], [-5.4, 12.15, 44.91], [0.25, 5.69, 44.73], [0.94, 4.31, 42.59], [-6.14, 13.62, 42.59], [-5.36, 12.07, 40.38], [0.28, 5.62, 40.38], [0.94, 4.31, 38.17], [-6.14, 13.62, 38.17], [-5.36, 12.07, 35.97], [0.28, 5.62, 35.97], [0.94, 4.31, 33.76], [-6.14, 13.62, 33.76], [-5.34, 12.06, 31.59], [0.28, 5.64, 31.57], [0.91, 4.33, 29.37], [-6.15, 13.64, 29.39], [-5.18, 11.65, 27.78], [0.37, 5.45, 27.11], [-1.78, 9.75, 46.42], [0.68, 9.69, 47.24], [1.39, 8.27, 44.91], [-2.66, 11.51, 44.73], [-1.97, 10.12, 42.59], [0.65, 9.74, 42.59], [1.42, 8.19, 40.38], [-2.63, 11.44, 40.38], [-1.97, 10.12, 38.17], [0.65, 9.74, 38.17], [1.42, 8.19, 35.97], [-2.63, 11.44, 35.97], [-1.97, 10.12, 33.76], [0.65, 9.74, 33.76], [1.42, 8.22, 31.54], [-2.61, 11.41, 31.54], [-1.99, 10.09, 29.3], [0.66, 9.76, 29.29], [1.68, 7.77, 27.65], [-2.56, 11.25, 27.04], [-4.69, 15.57, 46.42], [-2.23, 15.51, 47.24], [-1.52, 14.09, 44.91], [-5.57, 17.32, 44.73], [-4.88, 15.94, 42.59], [-2.26, 15.56, 42.59], [-1.49, 14.01, 40.38], [-5.54, 17.26, 40.38], [-4.88, 15.94, 38.17], [-2.26, 15.56, 38.17], [-1.49, 14.01, 35.97], [-5.54, 17.26, 35.97], [-4.88, 15.94, 33.76], [-2.26, 15.56, 33.76], [-1.48, 13.98, 31.6], [-5.54, 17.25, 31.54], [-4.85, 15.96, 29.32], [-2.25, 15.56, 29.39], [-1.29, 13.58, 27.74], [-5.38, 17.1, 27.02], [2.1, 11.69, 46.42], [-0.29, 1.93, 47.24], [-9.28, 10.21, 44.91], [-3.63, 3.75, 44.73], [1.91, 12.06, 42.59], [-0.32, 1.99, 42.59], [-9.24, 10.13, 40.38], [-3.6, 3.68, 40.38], [1.91, 12.06, 38.17], [-0.32, 1.99, 38.17], [-9.24, 10.13, 35.97], [-3.6, 3.68, 35.97], [1.91, 12.06, 33.76], [-0.32, 1.99, 33.76], [-9.22, 10.11, 31.6], [-3.59, 3.68, 31.55], [1.87, 12.13, 29.28], [-0.36, 2.01, 29.41], [-9.02, 9.74, 27.83], [-3.53, 3.59, 27.0]], "relaxed_positions_A": [[-2.42, 7.27, 6.52], [-0.0, 14.54, 6.52], [-4.84, 4.86, 9.94], [-2.43, 7.27, 9.94], [-2.42, 7.27, 13.38], [-4.85, 4.85, 13.38], [-4.85, 4.85, 16.8], [-2.42, 7.27, 16.8], [-2.42, 7.27, 20.21], [-4.8, 4.85, 20.23], [0.0, 14.46, 23.63], [-2.52, 7.22, 24.61], [-2.42, 12.12, 6.52], [-4.85, 9.7, 6.52], [-4.84, 9.71, 9.94], [-2.43, 12.12, 9.94], [-2.42, 12.12, 13.38], [-4.85, 9.7, 13.38], [-4.85, 9.7, 16.8], [-2.42, 12.12, 16.8], [-2.48, 12.18, 20.16], [-4.83, 9.66, 20.28], [-4.84, 9.74, 23.73], [-2.56, 12.29, 23.44], [-7.27, 7.27, 6.52], [-4.85, 14.54, 6.52], [-4.84, 14.55, 9.94], [-2.43, 16.97, 9.94], [-2.42, 16.97, 13.38], [-4.85, 14.54, 13.38], [-4.85, 14.54, 16.8], [-2.42, 16.97, 16.8], [-2.43, 16.93, 20.22], [-4.93, 14.59, 20.27], [-4.98, 14.71, 23.76], [-2.36, 16.9, 23.59], [-7.27, 12.12, 6.52], [4.85, 9.7, 6.52], [-9.69, 9.71, 9.94], [-7.28, 12.12, 9.94], [-7.27, 12.12, 13.38], [0.0, 0.0, 13.38], [0.0, 0.0, 16.8], [-7.27, 12.12, 16.8], [-7.26, 12.11, 20.3], [-9.67, 9.67, 20.24], [-4.81, 19.31, 23.67], [-7.25, 12.12, 23.78], [2.42, 7.27, 6.52], [-0.0, 4.85, 6.52], [0.01, 4.86, 9.94], [2.42, 7.27, 9.94], [2.42, 7.27, 13.38], [0.0, 4.85, 13.38], [0.0, 4.85, 16.8], [2.42, 7.27, 16.8], [2.37, 7.33, 20.25], [-0.03, 4.85, 20.22], [0.0, 4.76, 23.59], [2.17, 7.42, 23.64], [-2.42, 2.42, 6.52], [-0.0, 9.7, 6.52], [0.01, 9.71, 9.94], [2.42, 12.12, 9.94], [-2.42, 2.42, 13.38], [0.0, 9.7, 13.38], [0.0, 9.7, 16.8], [2.42, 12.12, 16.8], [2.41, 12.05, 20.17], [-0.1, 9.71, 20.34], [-0.12, 9.92, 23.89], [2.5, 12.04, 23.46], [-5.64, 7.8, 46.44], [-3.19, 7.73, 47.25], [-2.48, 6.32, 44.93], [-6.52, 9.55, 44.75], [-5.83, 8.17, 42.6], [-3.22, 7.79, 42.6], [-2.44, 6.23, 40.4], [-6.49, 9.49, 40.4], [-5.83, 8.17, 38.19], [-3.22, 7.79, 38.19], [-2.44, 6.23, 35.98], [-6.49, 9.49, 35.98], [-5.83, 8.17, 33.77], [-3.22, 7.79, 33.77], [-2.45, 6.24, 31.54], [-6.48, 9.47, 31.55], [-5.78, 8.17, 29.32], [-3.18, 7.73, 29.28], [-2.33, 6.11, 27.14], [-6.43, 9.32, 27.06], [1.15, 3.92, 46.44], [-6.09, 13.55, 47.25], [-5.39, 12.13, 44.93], [0.27, 5.67, 44.75], [0.96, 4.29, 42.6], [-6.13, 13.61, 42.6], [-5.35, 12.05, 40.4], [0.3, 5.61, 40.4], [0.96, 4.29, 38.19], [-6.13, 13.61, 38.19], [-5.35, 12.05, 35.98], [0.3, 5.61, 35.98], [0.96, 4.29, 33.77], [-6.13, 13.61, 33.77], [-5.33, 12.05, 31.58], [0.29, 5.64, 31.59], [0.91, 4.33, 29.37], [-6.14, 13.64, 29.38], [-5.19, 11.66, 27.75], [0.37, 5.43, 27.1], [-1.76, 9.74, 46.44], [0.69, 9.67, 47.25], [1.4, 8.26, 44.93], [-2.64, 11.49, 44.75], [-1.95, 10.11, 42.6], [0.66, 9.73, 42.6], [1.44, 8.17, 40.4], [-2.61, 11.42, 40.4], [-1.95, 10.11, 38.19], [0.66, 9.73, 38.19], [1.44, 8.17, 35.98], [-2.61, 11.42, 35.98], [-1.95, 10.11, 33.77], [0.66, 9.73, 33.77], [1.43, 8.22, 31.53], [-2.6, 11.4, 31.55], [-1.99, 10.09, 29.3], [0.66, 9.75, 29.28], [1.67, 7.77, 27.63], [-2.57, 11.26, 27.04], [-4.67, 15.55, 46.44], [-2.22, 15.49, 47.25], [-1.51, 14.07, 44.93], [-5.55, 17.31, 44.75], [-4.86, 15.93, 42.6], [-2.25, 15.55, 42.6], [-1.47, 13.99, 40.4], [-5.52, 17.24, 40.4], [-4.86, 15.93, 38.19], [-2.25, 15.55, 38.19], [-1.47, 13.99, 35.98], [-5.52, 17.24, 35.98], [-4.86, 15.93, 33.77], [-2.25, 15.55, 33.77], [-1.47, 13.97, 31.59], [-5.53, 17.24, 31.56], [-4.85, 15.97, 29.32], [-2.24, 15.55, 29.38], [-1.29, 13.58, 27.74], [-5.39, 17.1, 27.02], [2.12, 11.67, 46.44], [-0.28, 1.92, 47.25], [-9.26, 10.19, 44.93], [-3.61, 3.73, 44.75], [1.93, 12.05, 42.6], [-0.31, 1.97, 42.6], [-9.23, 10.11, 40.4], [-3.58, 3.67, 40.4], [1.93, 12.05, 38.19], [-0.31, 1.97, 38.19], [-9.23, 10.11, 35.98], [-3.58, 3.67, 35.98], [1.93, 12.05, 33.77], [-0.31, 1.97, 33.77], [-9.22, 10.1, 31.59], [-3.58, 3.66, 31.56], [1.87, 12.13, 29.28], [-0.35, 2.0, 29.4], [-9.01, 9.73, 27.82], [-3.52, 3.58, 27.0]], "largest_force_eV_per_A": 0.024}, "run_times": ["structure search with the learned potential PET-MAD and D3 (172 atoms): 202 s on 16 vCPUs (Intel Xeon).", "r²SCAN+rVV10 potentials and edges of a bulk crystal in our DFT code, 2 runs (2 to 4 atoms): 4 to 5 s each on 16 vCPUs (AMD EPYC).", "HSE06 band edges of a bulk crystal in our DFT code, 2 runs (2 to 4 atoms): 5 to 8 s each on 16 vCPUs (AMD EPYC).", "r²SCAN+rVV10 relaxation of a slab in our DFT code, 5 runs (72 to 172 atoms): 70 to 682 s each on 16 vCPUs (Intel Xeon).", "r²SCAN+rVV10 single point of a slab in our DFT code, 5 runs (72 to 172 atoms): 35 to 298 s each on 16 vCPUs (Intel Xeon)."]}